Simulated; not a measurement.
{"material": "R-3m Bi₂GeTe₄(0001) on Pnma BiF₃(100)", "family": "junctions of semiconductors and insulators", "design": {"substrate": "BiF3", "film": "Bi2GeTe4", "fit": 1}, "method": "One abrupt interface between two stoichiometric slabs in vacuum, at 0 K, with the film strained to the substrate. Indices are on the axes of each space group's standard setting. Each crystal was relaxed beforehand in r²SCAN+rVV10 in VASP. The learned potential PET-MAD ranked its faces and endings, and with D3 chose the arrangement, and but for magnetic metals and some other magnets set the film's thinning and inner displacements and each slab's far face, which DFT holds as they are. r²SCAN+rVV10 in our DFT code (PAW, 480 eV, dipole correction) relaxed up to 6 Å on each side of the interface, and the same atoms of each slab alone, for up to three pairs of endings. The values are those of the pair with the highest work of separation less the cost of its two cuts, which is the potential's less what the bare slabs gain in DFT. Band edges are those of the unstrained bulk crystals in HSE06, plus any spin–orbit shift, lined up by the atoms' potentials in each slab's middle, and followed to the interface along any field there. The spin–orbit shifts of BiF₃ and Bi₂GeTe₄ are HSE06's own, on that build. They're how far the whole zone's edges move, against the mean potential, when the coupling is turned on.", "check_against_measurements": {"summary": "The valence offsets were compared with published measurements on 103 pairs, whatever face was measured, and the conduction offsets on 40, many of them derived from measured gaps. They were 0.91 and 0.93 eV off (root mean square). Half of the valence offsets were within 0.38 eV, but 19 missed by over 1 eV, and the worst by 3.9 eV. Sorted afterwards, those with a face that is said to be made neutral by a partly filled plane, or with a warning of a field, did no better than predicting no change, and those with a gap of over 6 eV were about 1.2 eV off. The work and the dipole are unchecked. About a fifth of the library was added after this comparison: most of its magnets, ordered alloys and semimetals, every crystal of over 24 atoms, and those with Pr, Nd or a noble gas.", "properties": {"valence offset": {"bar": "missed, with a mean error in a change of 0.92 eV, against a bar of 0.35 and 1.76 for predicting no change", "least_change_taken_as_resolved": "0.95 eV"}, "conduction offset": {"bar": "missed, with a mean error in a change of 0.70 eV, against a bar of 0.35 and 1.42 for predicting no change", "least_change_taken_as_resolved": "0.95 eV"}}}, "known_limit": "Our DFT code often warns that a k-mesh, which is shifted off Γ, lacks the crystal's symmetry. For 107 bulk crystals with that warning, the HSE06 gaps were within 0.1 eV of VASP's. Its effect on the slabs is untested.", "warnings": ["Nothing tests how far the two crystals would react in time, or whether this interface could be grown. Other faces, endings or oxygen contents can give very different values."], "caution": "Some of these results are doubtful; see the notes after them.", "substrate": {"formula": "BiF3", "space_group": "Pnma", "lattice_lengths_A": [6.781, 7.146, 4.369], "face": "(100)", "cells_in_the_ending": 1, "outer_planes_before_relaxing": "BiF₂, F₂ at 1.1 Å, BiF₂ at 2.1 Å", "on_the_relaxed_bare_face": "each element's outermost atom lies at a depth of 0.0 Å for F and 0.5 Å for Bi", "hse06_gap_eV": 5.42, "r2scan_rvv10_gap_without_spin_orbit_coupling_eV": 5.67, "spin_orbit_coupling_included": true, "bare_ionisation_energy_eV": 8.37, "bare_electron_affinity_eV": 2.95}, "film": {"formula": "Bi2GeTe4", "space_group": "R-3m", "lattice_lengths_A": [4.333, 4.333, 42.277], "face": "(0001)", "cells_in_the_ending": 1, "outer_planes_before_relaxing": "Te, Bi at 1.7 Å", "on_the_relaxed_bare_face": "each element's outermost atom lies at a depth of 0.0 Å for Te, 1.8 Å for Bi and 5.6 Å for Ge", "note": "The lattice lengths are the unstrained crystal's, and the bare levels the strained film's.", "hse06_gap_eV": 0.11, "r2scan_rvv10_gap_without_spin_orbit_coupling_eV": 0.88, "spin_orbit_coupling_included": true, "bare_ionisation_energy_eV": 5.07, "bare_electron_affinity_eV": 4.96}, "fit": "2 cells of Bi₂GeTe₄(0001) on 1 of BiF₃(100), with [1-210] along [001], in 31.2 Å² and 76 atoms; the film is strained by +0.9% and −4.8% in the plane and +2.6% along its normal", "values": {"valence_offset_eV": 3.06, "conduction_offset_eV": -2.25, "work_of_separation_J_per_m2": 0.34, "shortest_distance_across_A": 3.27, "interface_dipole_eV": -0.24, "alignment": "straddling (type I), with the lower conduction edge in Bi₂GeTe₄ and the higher valence edge in Bi₂GeTe₄"}, "standard_errors": {"work_of_separation_J_per_m2": 0.03, "valence_offset_eV": 0.3, "conduction_offset_eV": 0.3, "interface_dipole_eV": 0.19, "shortest_distance_across_A": 0.07}, "definitions": {"valence_offset_eV": "The film's valence edge less the substrate's.", "conduction_offset_eV": "The film's conduction edge less the substrate's.", "work_of_separation_J_per_m2": "The energy to part the interface into two relaxed slabs, with the film still strained.", "shortest_distance_across_A": "The shortest distance between an atom of the substrate and one of the film.", "interface_dipole_eV": "How far joining raises the film's levels against the substrate's, from where a common vacuum level puts them.", "standard_errors": "Rough allowances for tied endings, a field in a slab, charge in r²SCAN's bands or a semimetal's gap on the k-mesh. They aren't statistical, and leave out the method's own error."}, "search": ["the learned potential PET-MAD, with D3's dispersion, relaxed 32 placings of 2 pairs of endings, and has a work of separation of 0.36 J/m² for this one", "BiF₃ ends, before relaxing and in one cell of its face, in BiF₂, F₂ at 1.1 Å, BiF₂ at 2.1 Å", "Bi₂GeTe₄ ends, before relaxing and in one cell of its face, in Te, Bi at 1.7 Å"], "other_endings": ["in the same DFT with BiF₃ ending in F, BiF₂ at 1.1 Å, BiF₂ at 2.5 Å (the cut goes through a plane of F₂, and leaves it partly filled, with F), which ranks 0.02 J/m² behind: valence offset +3.65 eV, conduction offset −1.65 eV, dipole −0.62 eV and work of separation 0.27 J/m², with a bare ionisation energy of 9.34 eV for BiF₃ and Te–F nearest across (its joined cell's furthest atom, of F, moved 0.39 Å)", "another pair of endings ties with the first, in this ranking or in the potential's alone, so its values could have come first"], "bonding": "shortest distance across 3.27 Å (Te–F, the film's atom first); contacts within 1.17 times their covalent radii and 0.7 Å of both atoms' shortest: none", "structure": {"cell_A": [[4.369, 0.0, 0.0], [0.0, 7.146, 0.0], [0.0, 0.0, 61.44]], "symbols": "F F Bi F F Bi F F F F Bi F F Bi F F F F Bi F F Bi F F F F Bi F F Bi F F F F Bi F F Bi F F F F Bi F F Bi F F Te Bi Te Ge Te Bi Te Te Bi Te Ge Te Bi Te Te Bi Te Ge Te Bi Te Te Bi Te Ge Te Bi Te", "substrate_atoms": 48, "positions_from_the_learned_potential_A": [[2.8, 3.28, 6.95], [2.81, 0.3, 6.96], [2.0, 5.36, 7.43], [0.53, 1.8, 8.03], [4.03, 5.36, 8.17], [2.78, 1.79, 8.68], [1.82, 4.11, 9.19], [1.81, 6.61, 9.19], [3.98, 3.14, 10.41], [3.97, 0.44, 10.41], [0.25, 5.36, 10.72], [1.94, 1.79, 11.49], [2.5, 5.36, 11.64], [4.07, 1.79, 12.41], [0.43, 4.06, 12.64], [0.43, 6.66, 12.64], [2.61, 3.09, 13.81], [2.61, 0.49, 13.81], [1.89, 5.36, 14.03], [0.3, 1.79, 14.82], [4.07, 5.36, 15.01], [2.48, 1.79, 15.8], [1.76, 4.06, 16.03], [1.76, 6.66, 16.03], [3.94, 3.09, 17.2], [3.94, 0.49, 17.2], [0.3, 5.36, 17.42], [1.88, 1.79, 18.21], [2.48, 5.36, 18.4], [4.07, 1.79, 19.19], [0.43, 4.06, 19.42], [0.43, 6.66, 19.42], [2.61, 3.09, 20.59], [2.61, 0.49, 20.59], [1.89, 5.36, 20.81], [0.31, 1.79, 21.6], [4.12, 5.36, 21.75], [2.44, 1.79, 22.51], [1.78, 4.02, 22.81], [1.79, 6.71, 22.81], [3.99, 3.05, 24.04], [3.99, 0.54, 24.04], [0.56, 5.36, 24.48], [1.82, 1.8, 25.05], [2.68, 5.36, 25.17], [4.18, 1.79, 25.83], [0.59, 3.91, 26.27], [0.6, 6.82, 26.25], [1.34, 4.55, 54.49], [1.34, 2.11, 52.71], [3.53, 3.24, 50.57], [1.34, 4.37, 48.91], [1.34, 1.96, 47.23], [3.52, 3.14, 45.09], [1.34, 4.29, 43.3], [1.34, 2.06, 40.04], [3.52, 3.21, 38.25], [1.34, 4.39, 36.12], [3.52, 5.56, 34.44], [3.51, 3.11, 32.78], [1.34, 4.28, 30.59], [3.49, 5.39, 28.81], [3.53, 0.97, 54.49], [3.53, 5.68, 52.71], [1.34, 6.81, 50.57], [3.52, 0.79, 48.91], [3.53, 5.53, 47.23], [1.34, 6.71, 45.09], [3.53, 0.71, 43.3], [3.52, 5.63, 40.04], [1.34, 6.78, 38.25], [3.52, 0.81, 36.12], [1.34, 1.98, 34.44], [1.35, 6.69, 32.78], [3.56, 0.61, 30.67], [1.39, 1.8, 28.91]], "relaxed_positions_A": [[2.8, 3.28, 6.95], [2.81, 0.3, 6.96], [2.0, 5.36, 7.43], [0.53, 1.8, 8.03], [4.03, 5.36, 8.17], [2.78, 1.79, 8.68], [1.82, 4.11, 9.19], [1.81, 6.61, 9.19], [3.98, 3.14, 10.41], [3.97, 0.44, 10.41], [0.25, 5.36, 10.72], [1.94, 1.79, 11.49], [2.5, 5.36, 11.64], [4.07, 1.79, 12.41], [0.43, 4.06, 12.64], [0.43, 6.66, 12.64], [2.61, 3.09, 13.81], [2.61, 0.49, 13.81], [1.89, 5.36, 14.03], [0.3, 1.79, 14.82], [4.07, 5.36, 15.01], [2.48, 1.79, 15.8], [1.76, 4.06, 16.03], [1.76, 6.66, 16.03], [3.94, 3.09, 17.2], [3.94, 0.49, 17.2], [0.3, 5.36, 17.42], [1.88, 1.79, 18.21], [2.48, 5.36, 18.4], [4.07, 1.79, 19.19], [0.43, 4.06, 19.42], [0.43, 6.66, 19.42], [2.61, 3.09, 20.59], [2.61, 0.49, 20.59], [1.89, 5.36, 20.81], [0.31, 1.78, 21.59], [4.12, 5.36, 21.74], [2.45, 1.78, 22.5], [1.77, 4.01, 22.8], [1.77, 6.7, 22.81], [3.97, 3.04, 24.03], [3.97, 0.53, 24.03], [0.56, 5.36, 24.47], [1.8, 1.79, 25.03], [2.66, 5.36, 25.16], [4.16, 1.79, 25.8], [0.58, 3.9, 26.24], [0.59, 6.83, 26.23], [1.37, 4.55, 54.48], [1.37, 2.12, 52.7], [3.55, 3.25, 50.56], [1.36, 4.37, 48.9], [1.37, 1.97, 47.22], [3.55, 3.15, 45.08], [1.37, 4.29, 43.29], [1.36, 2.07, 40.03], [3.55, 3.22, 38.24], [1.36, 4.39, 36.11], [3.55, 5.56, 34.43], [3.53, 3.12, 32.76], [1.36, 4.27, 30.57], [3.52, 5.4, 28.79], [3.55, 0.98, 54.48], [3.55, 5.69, 52.7], [1.37, 6.82, 50.56], [3.55, 0.8, 48.9], [3.55, 5.54, 47.22], [1.36, 6.72, 45.08], [3.55, 0.72, 43.29], [3.55, 5.64, 40.03], [1.36, 6.79, 38.24], [3.55, 0.82, 36.11], [1.36, 1.99, 34.43], [1.38, 6.69, 32.74], [3.58, 0.61, 30.66], [1.41, 1.8, 28.87]], "largest_force_eV_per_A": 0.041}, "notes_on_the_results": {"warnings": ["Spin–orbit coupling may close or invert Bi₂GeTe₄'s gap, so its edges may be out by a few tenths of an eV.", "The comparison with measurements had no search of the whole zone, and took every spin–orbit shift from r²SCAN, so it doesn't test how the edges of BiF₃ and Bi₂GeTe₄ are found here."]}, "run_times": ["structure search with the learned potential PET-MAD and D3 (76 atoms): 248 s on 16 vCPUs (AMD EPYC).", "r²SCAN+rVV10 potentials and edges of a bulk crystal in our DFT code, 2 runs (7 to 16 atoms): 6 to 7 s each on 16 vCPUs (AMD EPYC).", "HSE06 band edges of a bulk crystal in our DFT code, 2 runs (7 to 16 atoms): 12 to 14 s each on 16 vCPUs (AMD EPYC, Intel Xeon).", "r²SCAN+rVV10 relaxation of a slab in our DFT code, 5 runs (28 to 76 atoms): 42 to 182 s each on 16 vCPUs (Intel Xeon).", "r²SCAN+rVV10 single point of a slab in our DFT code, 5 runs (28 to 76 atoms): 36 to 233 s each on 16 vCPUs (Intel Xeon).", "HSE06 band edges of BiF₃, at listed points and over the zone, in our DFT code (16 atoms): 13 s on 16 vCPUs (AMD EPYC).", "HSE06 band edges of BiF₃ over the zone, without and with spin–orbit coupling, each started from r²SCAN, in our DFT code (16 atoms): 72 s on 16 vCPUs (Intel Xeon).", "HSE06 band edges of Bi₂GeTe₄, at listed points and over the zone, in our DFT code (7 atoms): 21 s on 16 vCPUs (Intel Xeon).", "HSE06 band edges of Bi₂GeTe₄ over the zone, without and with spin–orbit coupling, each started from r²SCAN, in our DFT code (7 atoms): 93 s on 16 vCPUs (Intel Xeon)."]}